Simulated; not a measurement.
{"material": "amorphous Si₉₅Ti₅ oxynitride with 23% N", "family": "silicate, aluminate and oxynitride glasses", "design": {"Al": 0, "Mg": 0, "Sr": 0, "La": 0, "Y": 0, "Sc": 0, "Ta": 0, "Ti": 5, "nitrogen": 23}, "nominal_atomic_percent": {"Si": 34.01, "Ti": 1.79, "O": 49.44, "N": 14.77}, "method": "One small cell of this glass, which a learned potential quenched from the melt. r²SCAN in the DFT code relaxed the atoms without spin, in a cell whose volume the potential had set, and HSE06 was run on the result. A gap lies between a cell's highest filled and lowest empty levels at Γ, so tail and defect states count. The formation energy is from the elements' crystals and O₂ and N₂ molecules, with no correction. The quench is many orders of magnitude faster than any real melt's, and the glass has no hydrogen or pores, so a deposited film may be denser or lighter. This composition may crystallise, unmix or lose nitrogen when it is really melted.", "check_against_measurements": "None of these values has been checked against measurements.", "atoms_in_the_cell": {"N": 12, "O": 40, "Si": 28, "Ti": 1}, "shows_crystalline_order": false, "formation_energy_ev_per_atom": -2.423, "r2scan_gap_ev": 2.399, "hse06_gap_ev": 3.53, "relaxation": {"converged": true, "steps": 6, "energy_change_ev": -0.078, "largest_force_left_ev_per_angstrom": 0.04}, "structure_from_the_learned_potential": {"cubic_cell_side_angstrom": 10.327, "positions_angstrom": {"N": [[8.789, 3.344, 5.317], [9.868, 9.255, 0.882], [6.201, 5.858, 9.845], [7.77, 4.295, 1.026], [10.113, 3.989, 1.345], [2.262, 5.84, 7.577], [8.421, 2.331, 7.925], [7.136, 4.504, 7.425], [7.491, 8.396, 10.1], [2.135, 8.428, 1.391], [4.012, 0.172, 6.354], [7.457, 7.362, 7.584]], "O": [[7.539, 7.653, 2.1], [6.167, 3.118, 9.677], [10.13, 4.572, 7.299], [0.968, 8.193, 3.706], [4.789, 5.545, 6.423], [5.684, 1.956, 7.523], [8.806, 5.516, 9.25], [9.128, 1.537, 1.238], [2.579, 3.647, 1.318], [5.975, 9.563, 8.087], [2.924, 7.094, 5.29], [1.688, 10.122, 9.705], [6.154, 3.615, 4.982], [7.02, 6.165, 5.221], [7.124, 1.065, 4.836], [5.082, 4.268, 1.57], [1.001, 0.339, 2.469], [9.372, 0.495, 5.901], [8.606, 9.924, 8.203], [7.788, 2.711, 2.999], [3.978, 7.91, 7.554], [2.12, 1.586, 4.95], [4.71, 7.977, 1.401], [3.243, 5.985, 2.344], [3.123, 1.605, 8.445], [5.67, 8.403, 5.73], [1.612, 4.259, 5.416], [8.079, 8.72, 5.193], [9.55, 6.66, 1.02], [0.514, 1.135, 7.824], [3.051, 9.78, 3.78], [3.734, 2.96, 6.273], [1.16, 2.334, 10.004], [0.956, 7.617, 9.363], [8.893, 10.221, 3.277], [0.44, 6.703, 5.829], [3.217, 6.557, 10.082], [1.156, 5.0, 9.845], [1.615, 9.303, 5.907], [3.488, 3.661, 3.716]], "Si": [[3.556, 6.572, 6.71], [3.614, 4.394, 2.281], [1.819, 9.286, 2.825], [3.29, 7.204, 1.255], [1.636, 1.216, 8.973], [1.213, 3.697, 0.496], [8.335, 10.278, 4.788], [7.486, 2.684, 4.579], [2.701, 3.121, 5.038], [4.881, 9.135, 6.945], [7.112, 7.646, 5.889], [9.772, 0.243, 1.975], [6.213, 4.367, 0.406], [1.004, 5.304, 6.501], [9.147, 5.185, 0.506], [6.214, 4.929, 5.921], [1.445, 7.818, 5.204], [9.282, 0.882, 7.475], [6.804, 2.849, 8.217], [8.839, 3.687, 6.879], [8.693, 8.05, 0.987], [8.711, 3.046, 1.739], [1.89, 6.279, 9.183], [7.379, 5.914, 8.556], [7.412, 8.866, 8.489], [2.676, 0.072, 5.261], [4.133, 1.684, 7.179], [1.062, 8.844, 0.117]], "Ti": [[6.276, 7.377, 0.788]]}}, "structure_relaxed_by_dft": {"cubic_cell_side_angstrom": 10.327, "positions_angstrom": {"N": [[8.814, 3.376, 5.278], [9.871, 9.232, 0.906], [6.224, 5.881, 9.869], [7.76, 4.27, 1.031], [10.107, 3.985, 1.348], [2.258, 5.848, 7.572], [8.405, 2.345, 7.894], [7.135, 4.517, 7.413], [7.51, 8.383, 10.091], [2.142, 8.428, 1.397], [4.01, 0.17, 6.368], [7.458, 7.373, 7.58]], "O": [[7.537, 7.647, 2.096], [6.128, 3.147, 9.662], [10.135, 4.568, 7.291], [0.974, 8.192, 3.705], [4.795, 5.562, 6.403], [5.69, 1.955, 7.523], [8.798, 5.496, 9.247], [9.165, 1.533, 1.242], [2.582, 3.635, 1.312], [5.975, 9.557, 8.091], [2.91, 7.077, 5.29], [1.683, 10.121, 9.709], [6.159, 3.632, 4.966], [7.033, 6.17, 5.212], [7.132, 1.083, 4.876], [5.076, 4.304, 1.572], [0.997, 0.329, 2.48], [9.389, 0.501, 5.897], [8.598, 9.94, 8.207], [7.768, 2.666, 2.99], [3.978, 7.91, 7.558], [2.131, 1.582, 4.954], [4.702, 7.959, 1.415], [3.218, 5.983, 2.36], [3.11, 1.624, 8.441], [5.661, 8.385, 5.732], [1.624, 4.255, 5.409], [8.076, 8.736, 5.211], [9.551, 6.638, 1.011], [0.512, 1.139, 7.824], [3.061, 9.765, 3.784], [3.736, 2.966, 6.28], [1.144, 2.336, 10.005], [0.971, 7.613, 9.374], [8.885, 10.222, 3.288], [0.431, 6.691, 5.812], [3.209, 6.534, 10.104], [1.149, 4.991, 9.836], [1.631, 9.296, 5.903], [3.492, 3.658, 3.714]], "Si": [[3.559, 6.581, 6.704], [3.606, 4.4, 2.278], [1.827, 9.286, 2.83], [3.29, 7.195, 1.264], [1.632, 1.221, 8.978], [1.206, 3.699, 0.5], [8.326, 10.295, 4.801], [7.499, 2.695, 4.577], [2.712, 3.118, 5.037], [4.886, 9.129, 6.947], [7.107, 7.643, 5.883], [9.769, 0.236, 1.986], [6.208, 4.384, 0.407], [1.001, 5.297, 6.488], [9.134, 5.163, 0.505], [6.218, 4.939, 5.906], [1.438, 7.815, 5.202], [9.281, 0.89, 7.465], [6.801, 2.874, 8.217], [8.833, 3.704, 6.848], [8.703, 8.019, 0.982], [8.704, 3.03, 1.747], [1.895, 6.267, 9.188], [7.381, 5.927, 8.561], [7.418, 8.87, 8.488], [2.687, 0.067, 5.259], [4.137, 1.688, 7.182], [1.062, 8.837, 0.126]], "Ti": [[6.275, 7.405, 0.795]]}}, "run_times": ["a learned potential's quench at 7 K/ps in LAMMPS, 4 melts to a run, 4 runs (397 to 402 atoms): 3,921 to 4,341 s each on 4 vCPUs (AMD EPYC).", "a learned potential's quench of 6 small cells in LAMMPS (81 atoms): 338 s on 4 vCPUs (AMD EPYC).", "r²SCAN relaxation, 6 runs (81 atoms): 39 to 131 s each on 16 vCPUs (Intel Xeon).", "r²SCAN single point, 6 runs (81 atoms): 5 to 15 s each on 16 vCPUs (AMD EPYC, Intel Xeon).", "HSE06 single point, 6 runs (81 atoms): 22 to 41 s each on 16 vCPUs (Intel Xeon)."]}